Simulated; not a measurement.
{"series": "The cleavage of sinoite Si2N2O", "what_changes": "the plane", "about": "These values are gathered from the members' own records, and the series may have further members that aren't given here. A pair of members is compared in the methods that have both. The methods disagree on it if two put it in opposite orders, each by more than any stated margin, and it's otherwise too close to tell if one is within that margin. Signs are counted likewise. A percentage is null where the mean size is within the margin. Agreement between methods doesn't show that they're right.", "quantities": [{"quantity": "the lowest relaxed work of separation, in J/m²", "methods_and_checks": ["The work of separation is the energy to part the crystal at a cut, per unit area, and so is the sum of the two new faces' energies. The rigid one moves the two sides apart with no atom relaxed, and the traction is its slope with the opening. r²SCAN relaxed a member in VASP 6.6.1 (a patched build), and any other functional is a single point on its structures, strained to its own lattice but for HSE06 and r²SCAN+rVV10. On the cases calculated so far, the main method missed its check against published measurements, most of them taken from abstracts or at second hand: Griffith's toughness was off by 31% (0.18 MPa√m) at the median of 37 measured planes of brittle crystals, and too low in 25, and the order was right in 92% of the pairs whose measurements differ by over 30%. The plane of lowest toughness was one that is seen to cleave most readily in 36 of 47 crystals."], "members": [{"member": "(1 1 0)", "r2SCAN": 4.07, "PBEsol": 3.87, "r2SCAN+rVV10": 4.34, "HSE06": 4.02}, {"member": "(1 0 0)", "note": "From either of two starts, a single point for PBEsol's value kept under half the moments of the state that it repeats, so it may be another magnetic state's. The narrow slab's relaxation reaches its held middle, whose bonds changed by up to 1.3% and whose forces reach 1.0 eV/Å. So a thicker slab may give a lower work. Even in the plane's own cell, the clean faces are a reconstruction that the search found, and which may need heat to form. Relaxed as they were cut, their work without spin is 0.92 J/m², or 20%, higher. The wider slab's relaxation reaches its held middle, whose bonds changed by up to 2.5% and whose forces reach 2.5 eV/Å. So a thicker slab may give a lower work. Atoms over 2 Å below the wider slab's faces moved by up to 1.6 Å, which in a metastable crystal may begin another phase. Part of the gain would then be the crystal's, and grow with the slab's thickness.", "r2SCAN": 4.29, "PBEsol": 3.88, "r2SCAN+rVV10": 4.55, "HSE06": 4.15}, {"member": "(0 1 0)", "note": "No wider cell was searched.", "r2SCAN": 4.55, "PBEsol": 4.35, "r2SCAN+rVV10": 4.85, "HSE06": 4.48}], "agreement": {"margin": 0.03, "all methods": {"on_each_member's_sign": {"agree": 3, "disagree": 0}, "on_each_pair's_order": {"agree": 2, "disagree": 0, "too_close_to_tell": 1}}, "PBEsol against r2SCAN": {"on_each_member's_sign": {"agree": 3, "disagree": 0}, "on_each_pair's_order": {"agree": 2, "disagree": 0, "too_close_to_tell": 1}, "mean_difference": -0.27, "mean_absolute_difference_as_percent_of_the_mean_size": 6.3, "mean_absolute_difference_in_changes_between_members_as_percent_of_their_mean_size": 43.8}, "r2SCAN+rVV10 against r2SCAN": {"on_each_member's_sign": {"agree": 3, "disagree": 0}, "on_each_pair's_order": {"agree": 3, "disagree": 0}, "mean_difference": 0.277, "mean_absolute_difference_as_percent_of_the_mean_size": 6.4, "mean_absolute_difference_in_changes_between_members_as_percent_of_their_mean_size": 8.3}, "HSE06 against r2SCAN": {"on_each_member's_sign": {"agree": 3, "disagree": 0}, "on_each_pair's_order": {"agree": 3, "disagree": 0}, "mean_difference": -0.0867, "mean_absolute_difference_as_percent_of_the_mean_size": 2.0, "mean_absolute_difference_in_changes_between_members_as_percent_of_their_mean_size": 18.7}}}, {"quantity": "the rigid work of separation, in J/m²", "methods_and_checks": ["The work of separation is the energy to part the crystal at a cut, per unit area, and so is the sum of the two new faces' energies. The rigid one moves the two sides apart with no atom relaxed, and the traction is its slope with the opening. r²SCAN relaxed a member in VASP 6.6.1 (a patched build), and any other functional is a single point on its structures, strained to its own lattice but for HSE06 and r²SCAN+rVV10. On the cases calculated so far, the main method missed its check against published measurements, most of them taken from abstracts or at second hand: Griffith's toughness was off by 31% (0.18 MPa√m) at the median of 37 measured planes of brittle crystals, and too low in 25, and the order was right in 92% of the pairs whose measurements differ by over 30%. The plane of lowest toughness was one that is seen to cleave most readily in 36 of 47 crystals."], "members": [{"member": "(1 1 0)", "r2SCAN": 5.74, "PBEsol": 5.41, "r2SCAN+rVV10": 6.0}, {"member": "(1 0 0)", "note": "From either of two starts, a single point for PBEsol's value kept under half the moments of the state that it repeats, so it may be another magnetic state's. The narrow slab's relaxation reaches its held middle, whose bonds changed by up to 1.3% and whose forces reach 1.0 eV/Å. So a thicker slab may give a lower work. Even in the plane's own cell, the clean faces are a reconstruction that the search found, and which may need heat to form. Relaxed as they were cut, their work without spin is 0.92 J/m², or 20%, higher. The wider slab's relaxation reaches its held middle, whose bonds changed by up to 2.5% and whose forces reach 2.5 eV/Å. So a thicker slab may give a lower work. Atoms over 2 Å below the wider slab's faces moved by up to 1.6 Å, which in a metastable crystal may begin another phase. Part of the gain would then be the crystal's, and grow with the slab's thickness.", "r2SCAN": 6.81, "PBEsol": 6.3, "r2SCAN+rVV10": 7.08}, {"member": "(0 1 0)", "note": "No wider cell was searched.", "r2SCAN": 6.26, "PBEsol": 5.89, "r2SCAN+rVV10": 6.54}], "agreement": {"margin": 0.03, "all methods": {"on_each_member's_sign": {"agree": 3, "disagree": 0}, "on_each_pair's_order": {"agree": 3, "disagree": 0}}, "PBEsol against r2SCAN": {"on_each_member's_sign": {"agree": 3, "disagree": 0}, "on_each_pair's_order": {"agree": 3, "disagree": 0}, "mean_difference": -0.403, "mean_absolute_difference_as_percent_of_the_mean_size": 6.4, "mean_absolute_difference_in_changes_between_members_as_percent_of_their_mean_size": 16.8}, "r2SCAN+rVV10 against r2SCAN": {"on_each_member's_sign": {"agree": 3, "disagree": 0}, "on_each_pair's_order": {"agree": 3, "disagree": 0}, "mean_difference": 0.27, "mean_absolute_difference_as_percent_of_the_mean_size": 4.3, "mean_absolute_difference_in_changes_between_members_as_percent_of_their_mean_size": 1.9}}}, {"quantity": "the peak of the rigid traction, in GPa", "methods_and_checks": ["The work of separation is the energy to part the crystal at a cut, per unit area, and so is the sum of the two new faces' energies. The rigid one moves the two sides apart with no atom relaxed, and the traction is its slope with the opening. r²SCAN relaxed a member in VASP 6.6.1 (a patched build), and any other functional is a single point on its structures, strained to its own lattice but for HSE06 and r²SCAN+rVV10. On the cases calculated so far, the main method missed its check against published measurements, most of them taken from abstracts or at second hand: Griffith's toughness was off by 31% (0.18 MPa√m) at the median of 37 measured planes of brittle crystals, and too low in 25, and the order was right in 92% of the pairs whose measurements differ by over 30%. The plane of lowest toughness was one that is seen to cleave most readily in 36 of 47 crystals."], "members": [{"member": "(1 1 0)", "r2SCAN": 44.9, "PBEsol": 42.3, "r2SCAN+rVV10": 45.7}, {"member": "(1 0 0)", "note": "From either of two starts, a single point for PBEsol's value kept under half the moments of the state that it repeats, so it may be another magnetic state's. The narrow slab's relaxation reaches its held middle, whose bonds changed by up to 1.3% and whose forces reach 1.0 eV/Å. So a thicker slab may give a lower work. Even in the plane's own cell, the clean faces are a reconstruction that the search found, and which may need heat to form. Relaxed as they were cut, their work without spin is 0.92 J/m², or 20%, higher. The wider slab's relaxation reaches its held middle, whose bonds changed by up to 2.5% and whose forces reach 2.5 eV/Å. So a thicker slab may give a lower work. Atoms over 2 Å below the wider slab's faces moved by up to 1.6 Å, which in a metastable crystal may begin another phase. Part of the gain would then be the crystal's, and grow with the slab's thickness.", "r2SCAN": 54.8, "PBEsol": 51.5, "r2SCAN+rVV10": 55.5}, {"member": "(0 1 0)", "note": "No wider cell was searched.", "r2SCAN": 50.7, "PBEsol": 47.9, "r2SCAN+rVV10": 51.4}], "agreement": {"margin": 0.3, "all methods": {"on_each_member's_sign": {"agree": 3, "disagree": 0}, "on_each_pair's_order": {"agree": 3, "disagree": 0}}, "PBEsol against r2SCAN": {"on_each_member's_sign": {"agree": 3, "disagree": 0}, "on_each_pair's_order": {"agree": 3, "disagree": 0}, "mean_difference": -2.9, "mean_absolute_difference_as_percent_of_the_mean_size": 5.8, "mean_absolute_difference_in_changes_between_members_as_percent_of_their_mean_size": 7.1}, "r2SCAN+rVV10 against r2SCAN": {"on_each_member's_sign": {"agree": 3, "disagree": 0}, "on_each_pair's_order": {"agree": 3, "disagree": 0}, "mean_difference": 0.733, "mean_absolute_difference_as_percent_of_the_mean_size": 1.5, "mean_absolute_difference_in_changes_between_members_as_percent_of_their_mean_size": 1.0}}}, {"quantity": "Griffith's toughness at its least, in MPa√m", "methods_and_checks": ["The work of separation is the energy to part the crystal at a cut, per unit area, and so is the sum of the two new faces' energies. The rigid one moves the two sides apart with no atom relaxed, and the traction is its slope with the opening. r²SCAN relaxed a member in VASP 6.6.1 (a patched build), and any other functional is a single point on its structures, strained to its own lattice but for HSE06 and r²SCAN+rVV10. On the cases calculated so far, the main method missed its check against published measurements, most of them taken from abstracts or at second hand: Griffith's toughness was off by 31% (0.18 MPa√m) at the median of 37 measured planes of brittle crystals, and too low in 25, and the order was right in 92% of the pairs whose measurements differ by over 30%. The plane of lowest toughness was one that is seen to cleave most readily in 36 of 47 crystals."], "members": [{"member": "(1 1 0)", "r2SCAN": 0.98}, {"member": "(1 0 0)", "note": "From either of two starts, a single point for PBEsol's value kept under half the moments of the state that it repeats, so it may be another magnetic state's. The narrow slab's relaxation reaches its held middle, whose bonds changed by up to 1.3% and whose forces reach 1.0 eV/Å. So a thicker slab may give a lower work. Even in the plane's own cell, the clean faces are a reconstruction that the search found, and which may need heat to form. Relaxed as they were cut, their work without spin is 0.92 J/m², or 20%, higher. The wider slab's relaxation reaches its held middle, whose bonds changed by up to 2.5% and whose forces reach 2.5 eV/Å. So a thicker slab may give a lower work. Atoms over 2 Å below the wider slab's faces moved by up to 1.6 Å, which in a metastable crystal may begin another phase. Part of the gain would then be the crystal's, and grow with the slab's thickness.", "r2SCAN": 1.03}, {"member": "(0 1 0)", "note": "No wider cell was searched.", "r2SCAN": 1.01}]}]}